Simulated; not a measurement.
{"material": "P6/mmm YSi₂(10-11) on P-62m CaP(10-10)", "family": "metals on semiconductors and insulators", "design": {"substrate": "CaP", "film": "YSi2 P6/mmm", "fit": 1}, "method": "One abrupt interface between two stoichiometric slabs in vacuum, at 0 K, with the film strained to the substrate. Indices are on the axes of each space group's standard setting. Each crystal was relaxed beforehand in r²SCAN+rVV10 in VASP. The learned potential PET-MAD ranked its faces and endings, and with D3 chose the arrangement, and but for magnetic metals and some other magnets set the film's thinning and inner displacements and each slab's far face, which DFT holds as they are. r²SCAN+rVV10 in our DFT code (PAW, 480 eV, dipole correction) relaxed up to 6 Å on each side of the interface, and the same atoms of each slab alone, for up to three pairs of endings. The values are those of the pair with the highest work of separation less the cost of its two cuts, which is the potential's less what the bare slabs gain in DFT. Band edges are those of the unstrained bulk crystals in HSE06, plus any spin–orbit shift from r²SCAN in VASP, lined up by the atoms' potentials in each slab's middle, and followed to the interface along any field there.", "check_against_measurements": {"summary": "The barriers were compared with published measurements on 249 pairs, whatever face was measured and with a pair's two barriers related by its measured gap, and were 0.45 eV off for electrons and 0.53 for holes (root mean square), with the largest misses on wide gaps. Their differences between two substrates under one metal beat predicting none, though for electrons only narrowly without the gaps of over 5 eV, but those between two metals on one substrate didn't: they were 0.44 eV off against 0.38, though 70% of those measured at 0.2 eV or more had the right sign. The works were compared with those of 62 pairs, mostly from liquid drops on ceramics or glass and then raised by 28% (the median by which the solid metals' calculated surface energies exceed their liquids' measured surface tensions), and were 0.76 J/m² too high on average, most of all on nitrides, SiC and diamond, and their differences were worse than predicting none (1.04 against 0.54 J/m²). The dipole is unchecked. Where two metals' barriers were calculated to differ by 0.65 eV or more, the measured difference was typically a third of that, so a ranking of metals is the calculation's, and may not hold in real contacts. The 25 electron barriers that were calculated at 0.6 eV or less, with 1.5 eV or more for holes, were 0.5 eV too low on average. About a fifth of the library was added after this comparison: most of its magnets, ordered alloys and semimetals, every crystal of over 24 atoms, and those with Pr, Nd or a noble gas. Eleven electron barriers with those metals, seven of them Cr's, were then 0.77 eV off, or 0.43 without Cr on BN, which was 2.2 eV too low. Three more were stopped unfinished.", "properties": {"electron barrier": {"bar": "missed, with an error in a change of substrate of 0.63 eV, against a bar of 0.40 and 1.31 for predicting no change", "least_change_taken_as_resolved": "0.65 eV"}, "hole barrier": {"bar": "missed, with an error in a change of substrate of 0.80 eV, against a bar of 0.40 and 1.71 for predicting no change", "least_change_taken_as_resolved": "0.8 eV"}}, "failed": {"a barrier's change between two metals on one substrate": "an error of 0.44 eV, against a bar of 0.40 and 0.38 for predicting no change", "work of separation": "an error in a change of 1.04 J/m², against a bar of 0.45 and 0.54 for predicting no change"}}, "known_limit": "Against measurements of liquid metals on crystals with a gap, this method's works of separation did worse than predicting no change. They are those of ideal, clean faces, and can be many times the measured ones, above all on diamond, SiC and nitrides.", "warnings": ["Nothing tests how far the two crystals would react in time, or whether this interface could be grown. Other faces, endings or oxygen contents can give very different values."], "caution": "Some of these results are doubtful; see the notes after them.", "substrate": {"formula": "CaP", "space_group": "P-62m", "lattice_lengths_A": [7.626, 7.626, 5.704], "face": "(10-10)", "cells_in_the_ending": 1, "outer_planes_before_relaxing": "CaP₂, Ca at 0.3 Å, Ca₂P₂ at 2.4 Å", "on_the_relaxed_bare_face": "each element's outermost atom lies at a depth of 0.0 Å for Ca and 0.0 Å for P", "hse06_gap_eV": 1.03, "r2scan_rvv10_gap_without_spin_orbit_coupling_eV": 0.59, "spin_orbit_coupling_included": false, "bare_ionisation_energy_eV": 3.34, "bare_electron_affinity_eV": 2.31}, "film": {"formula": "YSi2", "space_group": "P6/mmm", "lattice_lengths_A": [4.067, 4.067, 3.975], "face": "(10-11)", "cells_in_the_ending": 1, "outer_planes_before_relaxing": "Si, Y at 0.4 Å, Si at 0.9 Å, Si at 2.6 Å", "on_the_relaxed_bare_face": "each element's outermost atom lies at a depth of 0.0 Å for Si and 0.7 Å for Y", "note": "The lattice lengths are the unstrained crystal's, and the bare levels the strained film's.", "bare_work_function_eV": 4.09}, "fit": "4 cells of YSi₂(10-11) on 2 of CaP(10-10), with [11-2-3] along [0001], in 87.0 Å² and 156 atoms; the film is strained by +0.8% and −0.1% in the plane and +0.0% along its normal", "values": {"electron_barrier_eV": 0.33, "hole_barrier_eV": 0.7, "work_of_separation_J_per_m2": 1.32, "shortest_distance_across_A": 2.35, "interface_dipole_eV": 1.45}, "standard_errors": {}, "definitions": {"electron_barrier_eV": "The substrate's conduction edge less the Fermi level.", "hole_barrier_eV": "The Fermi level less the substrate's valence edge.", "work_of_separation_J_per_m2": "The energy to part the interface into two relaxed slabs, with the film still strained.", "shortest_distance_across_A": "The shortest distance between an atom of the substrate and one of the film.", "interface_dipole_eV": "How far joining raises the film's levels against the substrate's, from where a common vacuum level puts them."}, "search": ["the learned potential PET-MAD, with D3's dispersion, relaxed 32 placings, and has a work of separation of 1.42 J/m² for this one", "CaP ends, before relaxing and in one cell of its face, in CaP₂, Ca at 0.3 Å, Ca₂P₂ at 2.4 Å", "YSi₂ ends, before relaxing and in one cell of its face, in Si, Y at 0.4 Å, Si at 0.9 Å, Si at 2.6 Å"], "other_endings": [], "bonding": "shortest distance across 2.35 Å (Si–P, the film's atom first); contacts within 1.17 times their covalent radii and 0.7 Å of both atoms' shortest: Si–P 2.3 per nm² at 2.35 Å, Si–Ca 3.4 per nm² at 2.85–3.12 Å, Y–P 2.3 per nm² at 2.98–3.00 Å, Y–Ca 2.3 per nm² at 3.41–3.58 Å", "structure": {"cell_A": [[5.704, 0.0, 0.0], [0.0, 15.252, 0.0], [0.0, 0.0, 51.2]], "symbols": "Ca P P Ca Ca Ca P P Ca P P Ca Ca P P Ca Ca Ca P P Ca P P Ca Ca P P Ca Ca Ca P P Ca P P Ca Ca P P Ca Ca Ca P P Ca P P Ca Ca P P Ca Ca Ca P P Ca P P Ca Ca P P Ca Ca Ca P P Ca P P Ca Ca P P Ca Ca Ca P P Ca P P Ca Ca P P Ca Ca Ca P P Ca P P Ca Si Y Si Si Y Si Si Y Si Si Y Si Si Y Si Si Y Si Si Y Si Si Y Si Si Y Si Si Y Si Si Y Si Si Y Si Si Y Si Si Y Si Si Y Si Si Y Si Si Y Si Si Y Si Si Y Si Si Y Si", "substrate_atoms": 96, "positions_from_the_learned_potential_A": [[2.85, 5.47, 6.59], [4.59, 7.57, 6.62], [1.1, 7.57, 6.62], [0.0, 2.43, 6.86], [5.7, 6.14, 8.82], [2.85, 1.05, 8.75], [3.98, 3.79, 8.7], [1.73, 3.79, 8.71], [0.0, 2.62, 10.82], [4.56, 0.0, 10.97], [1.15, 0.0, 10.97], [2.85, 5.18, 11.13], [2.85, 1.36, 13.01], [4.56, 3.81, 13.17], [1.15, 3.81, 13.17], [0.0, 6.45, 13.33], [0.0, 2.35, 15.37], [2.85, 4.9, 15.37], [3.97, 7.63, 15.37], [1.73, 7.63, 15.37], [0.0, 6.45, 17.4], [4.56, 3.81, 17.57], [1.15, 3.81, 17.57], [2.85, 1.36, 17.73], [2.85, 5.18, 19.61], [4.56, 7.63, 19.77], [1.15, 7.63, 19.77], [0.0, 2.64, 19.94], [0.0, 6.16, 21.97], [2.85, 1.09, 21.97], [3.97, 3.81, 21.97], [1.73, 3.81, 21.97], [0.0, 2.64, 24.01], [4.56, 0.0, 24.17], [1.15, 0.0, 24.17], [2.85, 5.18, 24.33], [2.85, 1.37, 26.16], [4.54, 3.82, 26.36], [1.16, 3.82, 26.38], [5.7, 6.44, 26.52], [5.69, 2.32, 28.48], [2.87, 4.92, 28.56], [3.99, 15.22, 28.5], [1.72, 15.24, 28.5], [0.0, 6.41, 30.7], [4.53, 3.85, 30.72], [1.04, 3.72, 30.75], [2.89, 1.51, 30.64], [2.85, 13.09, 6.59], [4.59, 15.2, 6.62], [1.1, 15.19, 6.62], [0.0, 10.06, 6.86], [5.7, 13.77, 8.82], [2.85, 8.67, 8.75], [3.98, 11.41, 8.7], [1.73, 11.42, 8.71], [0.0, 10.25, 10.82], [4.56, 7.63, 10.97], [1.15, 7.63, 10.97], [2.85, 12.8, 11.13], [2.85, 8.99, 13.01], [4.56, 11.44, 13.17], [1.15, 11.44, 13.17], [0.0, 14.08, 13.33], [0.0, 9.98, 15.37], [2.85, 12.53, 15.37], [3.97, 15.25, 15.37], [1.73, 15.25, 15.37], [0.0, 14.08, 17.4], [4.56, 11.44, 17.57], [1.15, 11.44, 17.57], [2.85, 8.99, 17.73], [2.85, 12.8, 19.61], [4.56, 15.25, 19.77], [1.15, 15.25, 19.77], [0.0, 10.26, 19.94], [0.0, 13.79, 21.97], [2.85, 8.71, 21.97], [3.97, 11.44, 21.97], [1.73, 11.44, 21.97], [0.0, 10.26, 24.01], [4.56, 7.63, 24.17], [1.15, 7.63, 24.17], [2.85, 12.8, 24.33], [2.86, 8.96, 26.21], [4.55, 11.42, 26.39], [1.16, 11.41, 26.37], [0.0, 14.04, 26.47], [0.02, 9.91, 28.52], [2.83, 12.52, 28.52], [3.99, 7.6, 28.6], [1.72, 7.58, 28.61], [0.01, 14.0, 30.41], [4.6, 11.41, 30.68], [1.15, 11.45, 30.73], [2.82, 9.11, 30.81], [5.54, 12.58, 44.61], [2.82, 11.44, 43.91], [5.7, 10.34, 43.81], [2.69, 13.67, 41.85], [5.59, 12.55, 41.44], [2.74, 11.47, 41.0], [4.24, 10.88, 39.27], [2.82, 13.61, 38.83], [5.68, 12.52, 38.39], [1.45, 11.93, 36.64], [4.31, 10.84, 36.26], [2.98, 13.5, 35.82], [4.26, 13.03, 33.88], [2.86, 0.45, 33.89], [4.5, 10.79, 32.91], [4.11, 8.76, 44.61], [1.39, 7.63, 43.91], [4.27, 6.53, 43.81], [1.26, 9.85, 41.85], [4.17, 8.74, 41.44], [1.32, 7.65, 41.0], [2.81, 7.07, 39.27], [1.39, 9.79, 38.83], [4.26, 8.7, 38.39], [0.06, 8.11, 36.68], [2.91, 7.03, 36.16], [1.5, 9.76, 35.77], [2.93, 9.26, 33.92], [1.46, 11.97, 33.61], [2.99, 7.05, 32.94], [2.68, 4.95, 44.61], [5.67, 3.81, 43.91], [2.84, 2.72, 43.81], [5.54, 6.04, 41.85], [2.74, 4.92, 41.44], [5.6, 3.84, 41.0], [1.39, 3.26, 39.27], [5.67, 5.98, 38.83], [2.83, 4.89, 38.39], [4.32, 4.35, 36.63], [1.45, 3.25, 36.25], [0.14, 5.92, 35.75], [1.42, 5.42, 33.8], [0.03, 8.17, 33.81], [1.65, 3.12, 32.9], [1.26, 1.14, 44.61], [4.24, 0.0, 43.91], [1.42, 14.15, 43.81], [4.11, 2.23, 41.85], [1.32, 1.11, 41.44], [4.17, 0.03, 41.0], [5.66, 14.7, 39.27], [4.25, 2.17, 38.83], [1.4, 1.08, 38.39], [2.93, 0.47, 36.71], [0.05, 14.67, 36.22], [4.32, 2.16, 35.79], [0.05, 1.69, 33.96], [4.29, 4.31, 33.59], [0.11, 14.73, 33.17]], "relaxed_positions_A": [[2.85, 5.47, 6.59], [4.59, 7.57, 6.62], [1.1, 7.57, 6.62], [0.0, 2.43, 6.86], [5.7, 6.14, 8.82], [2.85, 1.05, 8.75], [3.98, 3.79, 8.7], [1.73, 3.79, 8.71], [0.0, 2.62, 10.82], [4.56, 0.0, 10.97], [1.15, 0.0, 10.97], [2.85, 5.18, 11.13], [2.85, 1.36, 13.01], [4.56, 3.81, 13.17], [1.15, 3.81, 13.17], [0.0, 6.45, 13.33], [0.0, 2.35, 15.37], [2.85, 4.9, 15.37], [3.97, 7.63, 15.37], [1.73, 7.63, 15.37], [0.0, 6.45, 17.4], [4.56, 3.81, 17.57], [1.15, 3.81, 17.57], [2.85, 1.36, 17.73], [2.85, 5.18, 19.61], [4.56, 7.63, 19.77], [1.15, 7.63, 19.77], [0.0, 2.64, 19.94], [0.0, 6.16, 21.97], [2.85, 1.09, 21.97], [3.97, 3.81, 21.97], [1.73, 3.81, 21.97], [0.0, 2.64, 24.01], [4.56, 0.0, 24.17], [1.15, 0.0, 24.17], [2.85, 5.18, 24.33], [2.85, 1.38, 26.17], [4.55, 3.83, 26.35], [1.15, 3.83, 26.37], [5.71, 6.45, 26.56], [5.7, 2.33, 28.49], [2.88, 4.94, 28.6], [3.99, 15.25, 28.51], [1.75, 15.26, 28.51], [0.05, 6.41, 30.74], [4.57, 3.87, 30.7], [1.09, 3.74, 30.7], [2.94, 1.53, 30.7], [2.85, 13.09, 6.59], [4.59, 15.2, 6.62], [1.1, 15.19, 6.62], [0.0, 10.06, 6.86], [5.7, 13.77, 8.82], [2.85, 8.67, 8.75], [3.98, 11.41, 8.7], [1.73, 11.42, 8.71], [0.0, 10.25, 10.82], [4.56, 7.63, 10.97], [1.15, 7.63, 10.97], [2.85, 12.8, 11.13], [2.85, 8.99, 13.01], [4.56, 11.44, 13.17], [1.15, 11.44, 13.17], [0.0, 14.08, 13.33], [0.0, 9.98, 15.37], [2.85, 12.53, 15.37], [3.97, 15.25, 15.37], [1.73, 15.25, 15.37], [0.0, 14.08, 17.4], [4.56, 11.44, 17.57], [1.15, 11.44, 17.57], [2.85, 8.99, 17.73], [2.85, 12.8, 19.61], [4.56, 15.25, 19.77], [1.15, 15.25, 19.77], [0.0, 10.26, 19.94], [0.0, 13.79, 21.97], [2.85, 8.71, 21.97], [3.97, 11.44, 21.97], [1.73, 11.44, 21.97], [0.0, 10.26, 24.01], [4.56, 7.63, 24.17], [1.15, 7.63, 24.17], [2.85, 12.8, 24.33], [2.86, 8.97, 26.22], [4.56, 11.43, 26.37], [1.16, 11.43, 26.35], [0.01, 14.05, 26.51], [0.03, 9.93, 28.53], [2.85, 12.52, 28.55], [3.99, 7.63, 28.61], [1.74, 7.61, 28.61], [0.02, 14.02, 30.45], [4.62, 11.43, 30.67], [1.16, 11.48, 30.7], [2.83, 9.15, 30.84], [5.54, 12.53, 44.68], [2.82, 11.39, 43.97], [5.7, 10.3, 43.87], [2.69, 13.62, 41.91], [5.6, 12.51, 41.5], [2.75, 11.42, 41.07], [4.24, 10.84, 39.33], [2.83, 13.56, 38.89], [5.69, 12.47, 38.45], [1.41, 11.9, 36.67], [4.29, 10.8, 36.32], [2.92, 13.48, 35.85], [4.24, 13.04, 33.93], [2.82, 0.49, 33.95], [4.44, 10.82, 32.93], [4.12, 8.72, 44.68], [1.4, 7.58, 43.97], [4.28, 6.48, 43.87], [1.27, 9.81, 41.91], [4.17, 8.69, 41.5], [1.32, 7.61, 41.07], [2.82, 7.03, 39.33], [1.4, 9.75, 38.89], [4.26, 8.66, 38.45], [0.03, 8.07, 36.72], [2.87, 7.01, 36.24], [1.47, 9.72, 35.82], [2.92, 9.28, 33.96], [1.45, 11.93, 33.65], [2.95, 7.08, 32.95], [2.69, 4.91, 44.68], [5.67, 3.77, 43.97], [2.85, 2.67, 43.87], [5.54, 5.99, 41.91], [2.75, 4.88, 41.5], [5.6, 3.8, 41.07], [1.39, 3.21, 39.33], [5.68, 5.94, 38.89], [2.84, 4.85, 38.45], [4.29, 4.34, 36.66], [1.43, 3.22, 36.33], [0.09, 5.9, 35.78], [1.4, 5.43, 33.83], [0.0, 8.18, 33.86], [1.59, 3.15, 32.92], [1.26, 1.09, 44.68], [4.25, -0.04, 43.97], [1.42, 14.11, 43.87], [4.12, 2.18, 41.91], [1.32, 1.07, 41.5], [4.18, -0.02, 41.07], [5.67, 14.65, 39.33], [4.25, 2.12, 38.89], [1.41, 1.03, 38.45], [2.88, 0.44, 36.74], [0.0, 14.64, 36.3], [4.3, 2.14, 35.86], [0.02, 1.71, 33.99], [4.29, 4.31, 33.64], [0.05, 14.76, 33.2]], "largest_force_eV_per_A": 0.023}, "notes_on_the_results": {"warnings": ["Alone, the slab of CaP has states deep in its gap, as a face that isn't fully reconstructed does. Its bare levels, the dipole and the work may therefore be far from a real surface's, and so may the line-up where the crystals hardly bond."]}, "run_times": ["structure search with the learned potential PET-MAD and D3 (156 atoms): 275 s on 16 vCPUs (AMD EPYC).", "r²SCAN+rVV10 potentials and edges of a bulk crystal in our DFT code (12 atoms): 6 s on 16 vCPUs (AMD EPYC).", "HSE06 band edges of a bulk crystal in our DFT code (12 atoms): 13 s on 16 vCPUs (AMD EPYC).", "r²SCAN+rVV10 relaxation of a slab in our DFT code, 3 runs (60 to 156 atoms): 80 to 729 s each on 16 vCPUs (Intel Xeon).", "r²SCAN+rVV10 single point of a slab in our DFT code, 3 runs (60 to 156 atoms): 26 to 201 s each on 16 vCPUs (AMD EPYC)."]}